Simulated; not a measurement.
{"material": "R-3c AlF₃(11-20) on F-43m VFeSb(110)", "family": "junctions of semiconductors and insulators", "design": {"substrate": "VFeSb", "film": "AlF3", "fit": 1}, "method": "One abrupt interface between two stoichiometric slabs in vacuum, at 0 K, with the film strained to the substrate. Indices are on the axes of each space group's standard setting. Each crystal was relaxed beforehand in r²SCAN+rVV10 in VASP. The learned potential PET-MAD ranked its faces and endings, and with D3 chose the arrangement, and but for magnetic metals and some other magnets set the film's thinning and inner displacements and each slab's far face, which DFT holds as they are. r²SCAN+rVV10 in our DFT code (PAW, 480 eV, dipole correction) relaxed up to 6 Å on each side of the interface, and the same atoms of each slab alone, for up to three pairs of endings. The values are those of the pair with the highest work of separation less the cost of its two cuts, which is the potential's less what the bare slabs gain in DFT. Band edges are those of the unstrained bulk crystals in HSE06, plus any spin–orbit shift from r²SCAN in VASP, lined up by the atoms' potentials in each slab's middle, and followed to the interface along any field there.", "check_against_measurements": {"summary": "The valence offsets were compared with published measurements on 103 pairs, whatever face was measured, and the conduction offsets on 40, many of them derived from measured gaps. They were 0.91 and 0.93 eV off (root mean square). Half of the valence offsets were within 0.38 eV, but 19 missed by over 1 eV, and the worst by 3.9 eV. Sorted afterwards, those with a face that is said to be made neutral by a partly filled plane, or with a warning of a field, did no better than predicting no change, and those with a gap of over 6 eV were about 1.2 eV off. The work and the dipole are unchecked. About a fifth of the library was added after this comparison: most of its magnets, ordered alloys and semimetals, every crystal of over 24 atoms, and those with Pr, Nd or a noble gas.", "properties": {"valence offset": {"bar": "missed, with a mean error in a change of 0.92 eV, against a bar of 0.35 and 1.76 for predicting no change", "least_change_taken_as_resolved": "0.95 eV"}, "conduction offset": {"bar": "missed, with a mean error in a change of 0.70 eV, against a bar of 0.35 and 1.42 for predicting no change", "least_change_taken_as_resolved": "0.95 eV"}}}, "known_limit": "Our DFT code often warns that a k-mesh, which is shifted off Γ, lacks the crystal's symmetry. For 107 bulk crystals with that warning, the HSE06 gaps were within 0.1 eV of VASP's. Its effect on the slabs is untested.", "warnings": ["Nothing tests how far the two crystals would react in time, or whether this interface could be grown. Other faces, endings or oxygen contents can give very different values."], "caution": "Some of these results are doubtful; see the notes after them.", "substrate": {"formula": "VFeSb", "space_group": "F-43m", "lattice_lengths_A": [5.738, 5.738, 5.738], "face": "(110)", "cells_in_the_ending": 1, "outer_planes_before_relaxing": "VFeSb, VFeSb at 2.0 Å", "on_the_relaxed_bare_face": "each element's outermost atom lies at a depth of 0.0 Å for Sb, 0.5 Å for Fe and 0.5 Å for V", "hse06_gap_eV": 1.44, "r2scan_rvv10_gap_without_spin_orbit_coupling_eV": 0.6, "spin_orbit_coupling_included": true, "bare_ionisation_energy_eV": 4.92, "bare_electron_affinity_eV": 3.47}, "film": {"formula": "AlF3", "space_group": "R-3c", "lattice_lengths_A": [4.795, 4.795, 12.48], "face": "(11-20)", "cells_in_the_ending": 1, "outer_planes_before_relaxing": "F₂, F at 0.5 Å, Al₂ at 1.0 Å, F at 1.4 Å", "on_the_relaxed_bare_face": "each element's outermost atom lies at a depth of 0.0 Å for F and 1.4 Å for Al", "note": "The lattice lengths are the unstrained crystal's, and the bare levels the strained film's.", "hse06_gap_eV": 10.75, "r2scan_rvv10_gap_without_spin_orbit_coupling_eV": 9.22, "spin_orbit_coupling_included": false, "bare_ionisation_energy_eV": 14.05, "bare_electron_affinity_eV": 3.3}, "fit": "2 cells of AlF₃(11-20) on 3 of VFeSb(110), with [2-201] along [1-1-2], in 69.9 Å² and 227 atoms; the film is strained by +3.6% and −2.5% in the plane and +0.7% along its normal", "values": {"valence_offset_eV": -6.88, "conduction_offset_eV": 2.42, "work_of_separation_J_per_m2": 0.76, "shortest_distance_across_A": 1.95, "interface_dipole_eV": 2.25, "alignment": "straddling (type I), with the lower conduction edge in VFeSb and the higher valence edge in VFeSb"}, "standard_errors": {}, "definitions": {"valence_offset_eV": "The film's valence edge less the substrate's.", "conduction_offset_eV": "The film's conduction edge less the substrate's.", "work_of_separation_J_per_m2": "The energy to part the interface into two relaxed slabs, with the film still strained.", "shortest_distance_across_A": "The shortest distance between an atom of the substrate and one of the film.", "interface_dipole_eV": "How far joining raises the film's levels against the substrate's, from where a common vacuum level puts them."}, "search": ["the learned potential PET-MAD, with D3's dispersion, relaxed 32 placings, and has a work of separation of 0.76 J/m² for this one", "VFeSb ends, before relaxing and in one cell of its face, in VFeSb, VFeSb at 2.0 Å", "AlF₃ ends, before relaxing and in one cell of its face, in F₂, F at 0.5 Å, Al₂ at 1.0 Å, F at 1.4 Å"], "other_endings": [], "bonding": "shortest distance across 1.95 Å (F–V, the film's atom first); contacts within 1.17 times their covalent radii and 0.7 Å of both atoms' shortest: F–V 5.7 per nm² at 1.95–2.24 Å, Al–Fe 1.4 per nm² at 2.74 Å, Al–Sb 1.4 per nm² at 2.96 Å", "structure": {"cell_A": [[4.058, 5.738, 0.0], [-8.115, 5.738, 0.0], [0.0, 0.0, 56.0]], "symbols": "V Fe Sb V Fe Sb V Fe Sb V Fe Sb V Fe Sb V Fe Sb V Fe Sb V Fe Sb V Fe Sb V Fe Sb V Fe Sb V Fe Sb V Fe Sb V Fe Sb V Fe Sb V Fe Sb V Fe Sb V Fe Sb V Fe Sb V Fe Sb V Fe Sb V Fe Sb V Fe Sb V Fe Sb V Fe Sb V Fe Sb V Fe Sb V Fe Sb V Fe Sb V Fe Sb V Fe Sb V Fe Sb V Fe Sb F F F Al Al F F F F F F Al Al F F F F F F Al Al F F F F F F Al Al F F F F F F Al Al F F F F F F Al Al F F F F F F Al Al F F F F F F Al Al F F F F F F Al Al F F F F F F Al Al F F F F F F Al Al F F F F F F Al Al F F F F F F Al Al F F F F F F Al Al F F F F F F Al Al F F F F F F Al Al F F F", "substrate_atoms": 99, "positions_from_the_learned_potential_A": [[-4.06, 5.59, 7.54], [-2.03, 9.94, 7.54], [-4.06, 8.42, 7.12], [-2.03, 8.59, 9.24], [-4.06, 7.09, 9.32], [-2.03, 5.71, 9.45], [-4.06, 5.7, 11.44], [-2.03, 10.01, 11.46], [-4.06, 8.56, 11.34], [-2.03, 8.61, 13.42], [-4.06, 7.17, 13.42], [-2.03, 5.74, 13.42], [-4.06, 5.74, 15.45], [-6.09, 4.3, 15.45], [-4.06, 8.61, 15.45], [-2.03, 8.61, 17.48], [-4.06, 7.17, 17.48], [-2.03, 5.74, 17.48], [-4.06, 5.74, 19.5], [-6.09, 4.3, 19.5], [-4.06, 8.61, 19.5], [-2.03, 8.61, 21.53], [-4.06, 7.17, 21.53], [-2.03, 5.74, 21.53], [-4.04, 5.72, 23.54], [-2.05, 10.01, 23.5], [-4.08, 8.58, 23.57], [-2.05, 8.57, 25.59], [-4.02, 7.1, 25.54], [-2.02, 5.69, 25.52], [-3.99, 5.45, 27.55], [-2.05, 9.93, 27.35], [-3.98, 8.34, 27.71], [-4.06, 11.33, 7.54], [2.03, 4.2, 7.54], [-0.0, 2.68, 7.12], [-6.09, 8.59, 9.24], [-0.0, 1.35, 9.32], [-6.09, 5.71, 9.45], [-4.06, 11.43, 11.44], [2.03, 4.27, 11.46], [-0.0, 2.83, 11.34], [-6.09, 8.61, 13.42], [0.0, 1.43, 13.42], [-6.09, 5.74, 13.42], [0.0, 0.0, 15.45], [2.03, 4.3, 15.45], [-0.0, 2.87, 15.45], [2.03, 2.87, 17.48], [-0.0, 1.43, 17.48], [-6.09, 5.74, 17.48], [0.0, 0.0, 19.5], [2.03, 4.3, 19.5], [-0.0, 2.87, 19.5], [2.03, 2.87, 21.53], [-0.0, 1.43, 21.53], [-6.09, 5.74, 21.53], [-4.07, 11.44, 23.54], [2.02, 4.29, 23.52], [0.01, 2.82, 23.62], [-6.1, 8.57, 25.71], [-0.01, 1.36, 25.68], [-6.05, 5.74, 25.49], [-3.95, 11.31, 27.45], [2.02, 4.1, 27.39], [-0.12, 2.71, 27.88], [-0.0, 5.59, 7.54], [-2.03, 4.2, 7.54], [-0.0, 8.42, 7.12], [-2.03, 2.85, 9.24], [-0.0, 7.09, 9.32], [2.03, 5.71, 9.45], [0.0, 5.7, 11.44], [-2.03, 4.27, 11.46], [-0.0, 8.56, 11.34], [-2.03, 2.87, 13.42], [0.0, 7.17, 13.42], [2.03, 5.74, 13.42], [-0.0, 5.74, 15.45], [-2.03, 4.3, 15.45], [-4.06, 2.87, 15.45], [-2.03, 2.87, 17.48], [-0.0, 7.17, 17.48], [2.03, 5.74, 17.48], [-0.0, 5.74, 19.5], [-2.03, 4.3, 19.5], [-4.06, 2.87, 19.5], [-2.03, 2.87, 21.53], [-0.0, 7.17, 21.53], [2.03, 5.74, 21.53], [0.01, 5.7, 23.54], [-2.02, 4.25, 23.51], [-0.0, 8.58, 23.58], [-2.03, 2.78, 25.65], [0.01, 7.08, 25.56], [2.02, 5.69, 25.57], [-0.1, 5.5, 27.59], [-2.08, 4.28, 27.54], [-0.07, 8.41, 27.66], [-1.62, 3.25, 48.76], [2.01, 5.97, 48.88], [0.31, 4.51, 47.73], [1.34, 5.95, 47.38], [-0.77, 3.11, 47.36], [-1.71, 1.64, 46.82], [0.64, 2.41, 46.51], [-0.05, 6.63, 46.51], [2.0, 5.09, 45.99], [-1.39, 3.96, 45.95], [-3.76, 3.08, 45.38], [-2.77, 4.53, 44.98], [-0.7, 7.39, 44.99], [-1.74, 5.97, 44.59], [0.66, 6.78, 44.01], [-0.09, 2.27, 44.01], [-2.1, 3.71, 43.52], [2.68, 5.35, 43.54], [0.28, 4.53, 42.98], [1.31, 5.96, 42.54], [-0.72, 3.09, 42.54], [-1.74, 1.66, 42.1], [0.67, 2.5, 41.57], [-0.09, 6.55, 41.57], [1.95, 5.13, 41.09], [-1.36, 3.92, 41.1], [-3.77, 3.09, 40.56], [-2.75, 4.53, 40.13], [-0.72, 7.39, 40.13], [-1.74, 5.97, 39.69], [0.67, 6.8, 39.16], [-0.09, 2.25, 39.15], [-2.11, 3.69, 38.68], [2.7, 5.36, 38.68], [0.28, 4.53, 38.15], [1.31, 5.96, 37.71], [-0.72, 3.09, 37.71], [-1.74, 1.66, 37.27], [0.67, 2.5, 36.74], [-0.09, 6.55, 36.74], [1.95, 5.13, 36.26], [-1.36, 3.92, 36.27], [-3.77, 3.09, 35.73], [-2.75, 4.53, 35.3], [-0.72, 7.39, 35.3], [-1.73, 5.96, 34.83], [0.68, 6.8, 34.37], [-0.06, 2.22, 34.22], [-2.13, 3.68, 33.82], [2.69, 5.36, 33.82], [0.24, 4.51, 33.29], [1.26, 5.97, 32.95], [-0.78, 3.1, 32.81], [-1.79, 1.64, 32.4], [0.53, 2.47, 31.71], [-0.11, 6.59, 31.96], [1.8, 5.07, 31.49], [-1.38, 3.97, 31.3], [-3.49, 2.88, 30.54], [-6.84, 7.24, 30.42], [3.15, 4.51, 30.61], [-5.83, 8.76, 30.1], [0.34, 6.03, 29.49], [-6.61, 6.19, 29.02], [-5.68, 6.12, 48.76], [-2.05, 8.84, 48.88], [-3.75, 7.38, 47.73], [-2.71, 8.82, 47.38], [-4.83, 5.98, 47.36], [-5.77, 4.51, 46.82], [-3.42, 5.28, 46.51], [-4.11, 9.5, 46.51], [-2.06, 7.96, 45.99], [-5.45, 6.82, 45.95], [-7.82, 5.95, 45.38], [-6.83, 7.4, 44.98], [-4.76, 10.26, 44.99], [-5.8, 8.84, 44.59], [-3.4, 9.65, 44.01], [-4.15, 5.14, 44.01], [-6.16, 6.58, 43.52], [-1.38, 8.22, 43.54], [-3.77, 7.4, 42.98], [-2.75, 8.83, 42.54], [-4.78, 5.96, 42.54], [-5.8, 4.53, 42.1], [-3.39, 5.37, 41.57], [-4.15, 9.42, 41.57], [-2.11, 8.0, 41.09], [-5.42, 6.79, 41.1], [-7.83, 5.96, 40.56], [-6.81, 7.4, 40.13], [-4.78, 10.26, 40.13], [-5.8, 8.83, 39.69], [-3.39, 9.67, 39.16], [-4.15, 5.12, 39.15], [-6.17, 6.56, 38.68], [-1.36, 8.23, 38.68], [-3.77, 7.4, 38.15], [-2.75, 8.83, 37.71], [-4.78, 5.96, 37.71], [-5.8, 4.53, 37.27], [-3.39, 5.37, 36.74], [-4.15, 9.42, 36.74], [-2.11, 8.0, 36.26], [-5.42, 6.79, 36.27], [-7.83, 5.96, 35.73], [-6.81, 7.4, 35.3], [-4.78, 10.26, 35.3], [-5.83, 8.85, 34.86], [-3.47, 9.56, 34.24], [-4.12, 5.13, 34.31], [-6.07, 6.64, 33.83], [-1.32, 8.23, 33.81], [-3.59, 7.28, 33.06], [-2.67, 8.8, 32.82], [-4.75, 5.91, 32.84], [-5.91, 4.6, 32.51], [-3.54, 5.07, 31.82], [-4.07, 9.29, 31.74], [-1.84, 8.29, 31.25], [-5.46, 6.73, 31.38], [-7.95, 5.89, 31.01], [-2.75, 4.56, 30.22], [-0.61, 7.27, 30.41], [-2.0, 6.21, 30.16], [2.89, 5.28, 29.08], [-4.23, 5.34, 29.5]], "relaxed_positions_A": [[-4.06, 5.59, 7.54], [-2.03, 9.94, 7.54], [-4.06, 8.42, 7.12], [-2.03, 8.59, 9.24], [-4.06, 7.09, 9.32], [-2.03, 5.71, 9.45], [-4.06, 5.7, 11.44], [-2.03, 10.01, 11.46], [-4.06, 8.56, 11.34], [-2.03, 8.61, 13.42], [-4.06, 7.17, 13.42], [-2.03, 5.74, 13.42], [-4.06, 5.74, 15.45], [-6.09, 4.3, 15.45], [-4.06, 8.61, 15.45], [-2.03, 8.61, 17.48], [-4.06, 7.17, 17.48], [-2.03, 5.74, 17.48], [-4.06, 5.74, 19.5], [-6.09, 4.3, 19.5], [-4.06, 8.61, 19.5], [-2.03, 8.61, 21.53], [-4.06, 7.17, 21.53], [-2.03, 5.74, 21.53], [-4.05, 5.73, 23.54], [-2.04, 10.04, 23.54], [-4.07, 8.59, 23.59], [-2.04, 8.65, 25.64], [-4.01, 7.15, 25.63], [-2.01, 5.75, 25.51], [-3.92, 5.5, 27.6], [-2.04, 10.01, 27.43], [-4.03, 8.52, 27.66], [-4.06, 11.33, 7.54], [2.03, 4.2, 7.54], [-0.0, 2.68, 7.12], [-6.09, 8.59, 9.24], [-0.0, 1.35, 9.32], [-6.09, 5.71, 9.45], [-4.06, 11.43, 11.44], [2.03, 4.27, 11.46], [-0.0, 2.83, 11.34], [-6.09, 8.61, 13.42], [0.0, 1.43, 13.42], [-6.09, 5.74, 13.42], [0.0, 0.0, 15.45], [2.03, 4.3, 15.45], [0.0, 2.87, 15.45], [2.03, 2.87, 17.48], [0.0, 1.43, 17.48], [-6.09, 5.74, 17.48], [0.0, 0.0, 19.5], [2.03, 4.3, 19.5], [0.0, 2.87, 19.5], [2.03, 2.87, 21.53], [0.0, 1.43, 21.53], [-6.09, 5.74, 21.53], [-4.06, 11.45, 23.54], [2.02, 4.3, 23.53], [-0.0, 2.83, 23.61], [-6.13, 8.64, 25.68], [-0.02, 1.39, 25.7], [-6.05, 5.79, 25.51], [-4.05, 11.44, 27.46], [2.0, 4.21, 27.39], [-0.1, 2.78, 27.89], [-0.0, 5.59, 7.54], [-2.03, 4.2, 7.54], [-0.0, 8.42, 7.12], [-2.03, 2.85, 9.24], [-0.0, 7.09, 9.32], [2.03, 5.71, 9.45], [0.0, 5.7, 11.44], [-2.03, 4.27, 11.46], [-0.0, 8.56, 11.34], [-2.03, 2.87, 13.42], [0.0, 7.17, 13.42], [2.03, 5.74, 13.42], [0.0, 5.74, 15.45], [-2.03, 4.3, 15.45], [-4.06, 2.87, 15.45], [-2.03, 2.87, 17.48], [0.0, 7.17, 17.48], [2.03, 5.74, 17.48], [0.0, 5.74, 19.5], [-2.03, 4.3, 19.5], [-4.06, 2.87, 19.5], [-2.03, 2.87, 21.53], [0.0, 7.17, 21.53], [2.03, 5.74, 21.53], [-0.0, 5.72, 23.53], [-2.02, 4.28, 23.53], [-0.0, 8.59, 23.58], [-2.04, 2.84, 25.67], [0.0, 7.15, 25.61], [1.99, 5.75, 25.52], [-0.1, 5.57, 27.61], [-2.08, 4.36, 27.53], [-0.05, 8.49, 27.69], [-1.61, 3.31, 48.74], [2.02, 6.02, 48.86], [0.32, 4.56, 47.71], [1.35, 6.0, 47.36], [-0.76, 3.16, 47.33], [-1.7, 1.69, 46.8], [0.65, 2.46, 46.48], [-0.04, 6.68, 46.48], [2.01, 5.14, 45.96], [-1.38, 4.01, 45.92], [-3.75, 3.14, 45.35], [-2.76, 4.59, 44.96], [-0.69, 7.44, 44.97], [-1.73, 6.02, 44.56], [0.67, 6.83, 43.99], [-0.08, 2.32, 43.99], [-2.1, 3.76, 43.5], [2.69, 5.4, 43.52], [0.29, 4.58, 42.95], [1.31, 6.01, 42.52], [-0.71, 3.14, 42.52], [-1.73, 1.71, 42.08], [0.68, 2.55, 41.55], [-0.08, 6.6, 41.54], [1.96, 5.18, 41.07], [-1.35, 3.98, 41.07], [-3.76, 3.14, 40.54], [-2.74, 4.58, 40.1], [-0.71, 7.45, 40.1], [-1.73, 6.02, 39.66], [0.68, 6.85, 39.13], [-0.08, 2.3, 39.13], [-2.1, 3.74, 38.65], [2.71, 5.41, 38.66], [0.29, 4.58, 38.12], [1.31, 6.01, 37.69], [-0.71, 3.14, 37.69], [-1.73, 1.71, 37.25], [0.68, 2.55, 36.72], [-0.08, 6.6, 36.71], [1.96, 5.18, 36.24], [-1.35, 3.98, 36.24], [-3.76, 3.14, 35.71], [-2.74, 4.58, 35.27], [-0.71, 7.45, 35.27], [-1.72, 6.01, 34.83], [0.69, 6.84, 34.35], [-0.04, 2.27, 34.22], [-2.1, 3.73, 33.82], [2.69, 5.41, 33.83], [0.26, 4.56, 33.29], [1.27, 6.02, 32.91], [-0.76, 3.15, 32.78], [-1.78, 1.69, 32.41], [0.52, 2.49, 31.69], [-0.09, 6.65, 31.95], [1.84, 5.1, 31.51], [-1.35, 4.04, 31.32], [-3.47, 2.95, 30.59], [-6.86, 7.27, 30.35], [3.16, 4.54, 30.58], [-5.84, 8.8, 30.1], [0.38, 6.08, 29.52], [-6.55, 6.15, 29.0], [-5.67, 6.17, 48.74], [-2.04, 8.89, 48.86], [-3.74, 7.43, 47.71], [-2.7, 8.87, 47.36], [-4.82, 6.03, 47.33], [-5.76, 4.56, 46.8], [-3.41, 5.33, 46.48], [-4.1, 9.55, 46.48], [-2.05, 8.01, 45.96], [-5.44, 6.88, 45.92], [-7.81, 6.0, 45.35], [-6.82, 7.45, 44.96], [-4.75, 10.31, 44.97], [-5.79, 8.89, 44.56], [-3.39, 9.7, 43.99], [-4.14, 5.19, 43.99], [-6.15, 6.63, 43.5], [-1.37, 8.27, 43.52], [-3.76, 7.45, 42.95], [-2.74, 8.88, 42.52], [-4.77, 6.01, 42.52], [-5.79, 4.58, 42.08], [-3.38, 5.42, 41.55], [-4.14, 9.47, 41.54], [-2.1, 8.05, 41.07], [-5.41, 6.84, 41.07], [-7.82, 6.01, 40.54], [-6.8, 7.45, 40.1], [-4.77, 10.31, 40.1], [-5.79, 8.88, 39.66], [-3.38, 9.72, 39.13], [-4.14, 5.17, 39.13], [-6.16, 6.61, 38.65], [-1.35, 8.28, 38.66], [-3.76, 7.45, 38.12], [-2.74, 8.88, 37.69], [-4.77, 6.01, 37.69], [-5.79, 4.58, 37.25], [-3.38, 5.42, 36.72], [-4.14, 9.47, 36.71], [-2.1, 8.05, 36.24], [-5.41, 6.84, 36.24], [-7.82, 6.01, 35.71], [-6.8, 7.45, 35.27], [-4.77, 10.31, 35.27], [-5.83, 8.91, 34.86], [-3.47, 9.61, 34.23], [-4.1, 5.19, 34.29], [-6.05, 6.69, 33.83], [-1.32, 8.29, 33.82], [-3.59, 7.35, 33.06], [-2.66, 8.85, 32.78], [-4.74, 5.97, 32.8], [-5.9, 4.65, 32.53], [-3.51, 5.14, 31.82], [-4.05, 9.34, 31.72], [-1.82, 8.34, 31.27], [-5.49, 6.77, 31.37], [-7.93, 5.91, 30.98], [-2.72, 4.62, 30.18], [-0.58, 7.35, 30.37], [-1.97, 6.27, 30.19], [2.82, 5.37, 29.1], [-4.2, 5.46, 29.53]], "largest_force_eV_per_A": 0.114}, "notes_on_the_results": {"warnings": ["Alone, the slab of VFeSb has states deep in its gap, as a face that isn't fully reconstructed does. Its bare levels, the dipole and the work may therefore be far from a real surface's, and so may the line-up where the crystals hardly bond.", "The joined cell has next to no gap in r²SCAN, so the offsets depend on how the states there are filled.", "The joined cell has rearranged, moving an atom of F in AlF₃ by 2.5 Å, and another search could end elsewhere."]}, "run_times": ["structure search with the learned potential PET-MAD and D3 (227 atoms): 1,131 s on 16 vCPUs (AMD EPYC).", "r²SCAN+rVV10 potentials and edges of a bulk crystal in our DFT code, 2 runs (3 to 8 atoms): 7 to 9 s each on 16 vCPUs (AMD EPYC, Intel Xeon).", "HSE06 band edges of a bulk crystal in our DFT code, 2 runs (3 to 8 atoms): 10 to 13 s each on 16 vCPUs (AMD EPYC, Intel Xeon).", "r²SCAN+rVV10 relaxation of a slab in our DFT code, 3 runs (99 to 227 atoms): 178 to 1,886 s each on 16 vCPUs (Intel Xeon).", "r²SCAN+rVV10 single point of a slab in our DFT code, 3 runs (99 to 227 atoms): 67 to 529 s each on 16 vCPUs (Intel Xeon)."]}